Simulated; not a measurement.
{"series": "Adsorption of WF6 on β-Ga₂O₃(010)", "what_changes": "how the surface is ended", "about": "These values are gathered from the members' own records, and the series may have further members that aren't given here. A pair of members is compared in the methods that have both. The methods disagree on it if two put it in opposite orders, each by more than any stated margin, and it's otherwise too close to tell if one is within that margin. Signs are counted likewise. A percentage is null where the mean size is within the margin. Agreement between methods doesn't show that they're right.", "quantities": [{"quantity": "adsorption energy, in eV", "methods_and_checks": ["Plane-wave PAW DFT, with one adsorbate in a periodic slab's cell. A learned potential proposed the poses, r²SCAN+rVV10 relaxed the best, and the other functionals took its lowest structure, which they relaxed again on metals and left as it was elsewhere, so another form may be lower in them. Each value is for the lowest structure found in which the adsorbate stays whole, counted from the clean slab and the free adsorbate, and is negative for binding. A member that reacted in every start, or in effect in its lowest structure, is missing. Reactions weren't searched for and no barrier was calculated, so a member with no remark on a lower product may be only metastable too. Members can also differ in their cell, as each one's coverage shows, and unlike surfaces in their slab's thickness and in how fully they're ended."], "members": [{"member": "bare β-Ga₂O₃(010)", "note": "0.7 per nm²; W bonded to the surface's O at 1.77 Å, with 2 Ga–O bonds of the slab opened; counted from a metastable form of the clean slab; the search also met a lower product of a reaction, at -3.55 eV in r²SCAN+rVV10; its class is unchecked against measurements", "r²SCAN+rVV10": -2.76, "rev-vdW-DF2": -1.97, "RPBE-D3": -1.5, "HSE06-D3": -2.6, "ωB97M-V": -2.74}, {"member": "fluorinated β-Ga₂O₃(010), with 2.9 terminal F and 8.7 bridging F per nm²", "note": "0.7 per nm²; W bonded to the surface's F at 2.02 Å; counted from a metastable form of the clean slab; its class is unchecked against measurements", "r²SCAN+rVV10": -1.1, "rev-vdW-DF2": -0.54, "RPBE-D3": -0.09, "HSE06-D3": -0.83, "ωB97M-V": -1.02}, {"member": "hydroxylated β-Ga₂O₃(010), with 5.8 terminal OH and 5.8 bridging OH per nm²", "note": "0.7 per nm²; W bonded to the surface's O at 1.86 Å, with 1 O–H bond of the slab opened, reaching below the outermost atoms; counted from a metastable form of the clean slab; the search also met a lower product of a reaction, at -1.77 eV in r²SCAN+rVV10; its class is unchecked against measurements", "r²SCAN+rVV10": -1.42, "rev-vdW-DF2": -0.74, "RPBE-D3": -0.34, "HSE06-D3": -1.12, "ωB97M-V": -1.4}], "agreement": {"margin": 0.05, "all methods": {"on_each_member's_sign": {"agree": 3, "disagree": 0}, "on_each_pair's_order": {"agree": 3, "disagree": 0}}, "rev-vdW-DF2 against r²SCAN+rVV10": {"on_each_member's_sign": {"agree": 3, "disagree": 0}, "on_each_pair's_order": {"agree": 3, "disagree": 0}, "mean_difference": 0.677, "mean_absolute_difference_as_percent_of_the_mean_size": 38.4, "mean_absolute_difference_in_changes_between_members_as_percent_of_their_mean_size": 13.9}, "RPBE-D3 against r²SCAN+rVV10": {"on_each_member's_sign": {"agree": 3, "disagree": 0}, "on_each_pair's_order": {"agree": 3, "disagree": 0}, "mean_difference": 1.12, "mean_absolute_difference_as_percent_of_the_mean_size": 63.4, "mean_absolute_difference_in_changes_between_members_as_percent_of_their_mean_size": 15.1}, "HSE06-D3 against r²SCAN+rVV10": {"on_each_member's_sign": {"agree": 3, "disagree": 0}, "on_each_pair's_order": {"agree": 3, "disagree": 0}, "mean_difference": 0.243, "mean_absolute_difference_as_percent_of_the_mean_size": 13.8, "mean_absolute_difference_in_changes_between_members_as_percent_of_their_mean_size": 8.4}, "ωB97M-V against r²SCAN+rVV10": {"on_each_member's_sign": {"agree": 3, "disagree": 0}, "on_each_pair's_order": {"agree": 3, "disagree": 0}, "mean_difference": 0.04, "mean_absolute_difference_as_percent_of_the_mean_size": 2.3, "mean_absolute_difference_in_changes_between_members_as_percent_of_their_mean_size": 3.6}}}]}